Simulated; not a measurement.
{"formula": "CaPdPt2O6", "space_group": "Cmmm", "property": "surface energy and band edges", "of": {"face": "(0 0 1)", "terminations": ["Pt2O2, with CaPdO4 at 1.60 Å beneath it as cut", "CaPdO4, with Pt2O2 at 1.60 Å beneath it as cut"]}, "method": {"name": "r²SCAN on a slab", "program": "dft"}, "notes": ["The cut breaks 10.8 Pt–O (2.04 Å) and 5.4 Ca–O (2.31 Å) bonds per nm², for the two new faces together.", "The slab's two sides differ, so its energy and stress are their means, and any pair of numbers is in the order of the terminations.", "The slab is bare and stoichiometric. A learned potential (PET-OMat) chose its cut.", "The values leave out spin–orbit coupling."], "caution": "Some of these results are doubtful; see the notes after them.", "values": {"mean_surface_energy_J_per_m2": null, "ionisation_energy_eV": null, "electron_affinity_eV": null}, "structure": {"cell": {"a": 7.23, "b": 10.198, "c": 3.206}, "sites": [["Ca", "2a", 0, 0, 0], ["Pd", "2b", 0.5, 0, 0], ["Pt", "4f", 0.25, 0.25, 0.5], ["O", "4j", 0, 0.1631, 0.5], ["O", "8p", 0.2064, 0.3695, 0]], "relaxed_in": "r²SCAN", "starting_structure": "a guess, made by putting other elements into another crystal's structure, and relaxing or resizing it with learned potentials", "slab": {"atoms": 60, "thickness_A": 19.2, "surface_cell": {"a": 6.25, "b": 6.25, "gamma": 109.3}}}, "ground_state": {"method": "r²SCAN", "program": "dft", "energy_above_hull_meV_per_atom": 0, "magnetic_order": "none"}, "notes_on_the_results": {"notes": ["As cut, the slab has an electric field inside, from a polar cut or from charge that passes between its sides, and it wasn't relaxed. Another termination of this face needn't have one. Such a field tilts a slab's levels, and makes its energy depend on its thickness. So its figures are unreliable, and none is given as a value.", "The remaining notes are on the crystal's structure and ground state.", "In our tests on compounds of Rh, Ir, Pd, Pt or Au with oxygen or a halogen, so narrow a gap in r²SCAN was typically 45 to 65% narrower than HSE06's, which may itself be too wide."], "on_the_method": {"known_error": "None applies, since it gives no value."}}, "run_times": {"this_property": ["The learned potential PET-OMat, first guess at the structure, which DFT may not use (10 atoms): 8 s on 4 vCPUs (Intel Xeon).", "The learned potential PET-OMat, screening and relaxations of candidate slabs, 4 runs (at most 128 atoms): from 51 s (1 face) to 8.6 min (13 faces) on 16 vCPUs, summing to 13 min.", "r²SCAN relaxation in a fixed cell, 8 runs (cell with vacuum): from 50 s (60 atoms, 16 k-points, 5 steps) to 7.7 min (80 atoms, 30 k-points, 6 steps) on 16 vCPUs (Intel Xeon), summing to 19 min.", "r²SCAN single point, 17 runs: from 13 s (10 atoms, 1,701 k-points) to 8.5 min (80 atoms, 56 k-points, cell with vacuum) on 16 vCPUs (Intel Xeon), summing to 34 min.", "r²SCAN single point, 5 runs: from 22 s (10 atoms, 275 k-points) to 65 s (40 atoms, 9 k-points, cell with vacuum) on 4 vCPUs (Intel Xeon), summing to 2.9 min.", "r²SCAN single point with band energies, 2 runs (60 atoms, bands at 13 k-points, cell with vacuum): 34 s (16 k-points) and 5.5 min (81 k-points) on 16 vCPUs (Intel Xeon).", "r²SCAN single point with band energies (10 atoms, 150 k-points, bands at 1 k-point): 14 s on 4 vCPUs (Intel Xeon).", "HSE06 single point with band energies (10 atoms, 150 k-points, bands at 4 k-points): 23 s on 16 vCPUs (Intel Xeon).", "HSE06 single point, 3 runs (cell with vacuum): from 1.9 min (40 atoms, 9 k-points) to 4.4 min (50 atoms, 9 k-points) on 16 vCPUs (Intel Xeon), summing to 10 min.", "Together these used 22 vCPU-hours.", "These runs were for 5 cuts of its faces together."]}}